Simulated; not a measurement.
{"formula": "Ir3Si7", "space_group": "Im-3m", "property": "effective masses", "method": {"name": "r²SCAN without spin–orbit coupling or phonons, as the bare bands' conductivity masses, averaged over each edge's carriers at 300 K", "program": "The DFT code and BoltzTraP2 26.3.1", "known_error": "In our tests against HSE06 with spin–orbit coupling, r²SCAN's mean masses were 8% off for the electrons of 12 semiconductors and 13% off for the holes of nine, which were mostly too light."}, "notes": ["The distance to the next band is the least at one k-point, among the states within 0.1 eV of the edge.", "Spin–orbit coupling on its heavy atoms can change the masses markedly.", "Coordinates of k are in the reciprocal axes of the conventional cell.", "The remaining notes are on the crystal's structure and ground state.", "In an intermetallic compound, boride, carbide or silicide of a transition metal, the gap in r²SCAN can be too wide as well as too narrow."], "caution": "Some of these results are doubtful; see the notes after them.", "structure": {"cell": {"a": 8.39}, "sites": [["Ir", "12e", 0.3385, 0, 0], ["Si", "12d", 0.25, 0, 0.5], ["Si", "16f", 0.1684, 0.1684, 0.1684]], "relaxed_in": "r²SCAN", "starting_structure": "a guess, made by putting other elements into another crystal's structure, and relaxing or resizing it with learned potentials"}, "values": {"electron_mass_mₑ": 0.35, "electron_density_of_states_mass_mₑ": 0.5, "effective_density_of_conduction_states_at_300_K_per_cm3": 8.8e+18, "conduction_bottom_at": "P", "distance_to_the_next_conduction_band_eV": 0.57, "hole_mass_mₑ": 0.35, "hole_density_of_states_mass_mₑ": 1.8, "effective_density_of_valence_states_at_300_K_per_cm3": 6.1e+19, "valence_top_at": "near k = (0.5, 0.5, 0.22)", "distance_to_the_next_valence_band_eV": 0.0}, "ground_state": {"method": "r²SCAN", "program": "dft", "energy_above_hull_meV_per_atom": 60, "magnetic_order": "none"}, "notes_on_the_results": {"notes": ["With spin–orbit coupling the valence top is at Γ, so the holes' masses may differ from these."]}, "run_times": {"this_property": ["r²SCAN single point with band energies, 2 runs (20 atoms, 5×5×5 k-mesh): 9 s (bands at 1 k-point) and 11 s (bands at 16 k-points) on 4 vCPUs (AMD EPYC).", "r²SCAN single point with band energies, 5 runs (20 atoms, 5×5×5 k-mesh): from 10 s (bands at 84 k-points) to 26 s (bands at 320 k-points) on 16 vCPUs (AMD EPYC), summing to 84 s.", "BoltzTraP2, band interpolation and Boltzmann transport (20 atoms, 4 bands, 517 irreducible k-points): 9 s on 4 vCPUs (Intel Xeon).", "Together these used 24 vCPU-minutes."]}}